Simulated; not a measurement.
{"material": "Pm-3m Ti₃AlC(111) on R-3m Bi₂GeTe₄(0001)", "family": "metals on semiconductors and insulators", "design": {"substrate": "Bi2GeTe4", "film": "Ti3AlC", "fit": 1}, "method": "One abrupt interface between two stoichiometric slabs in vacuum, at 0 K, with the film strained to the substrate. Indices are on the axes of each space group's standard setting. Each crystal was relaxed beforehand in r²SCAN+rVV10 in VASP. The learned potential PET-MAD ranked its faces and endings, and with D3 chose the arrangement, and but for magnetic metals and some other magnets set the film's thinning and inner displacements and each slab's far face, which DFT holds as they are. r²SCAN+rVV10 in our DFT code (PAW, 480 eV, dipole correction) relaxed up to 6 Å on each side of the interface, and the same atoms of each slab alone, for up to three pairs of endings. The values are those of the pair with the highest work of separation less the cost of its two cuts, which is the potential's less what the bare slabs gain in DFT. Band edges are those of the unstrained bulk crystals in HSE06, plus any spin–orbit shift, lined up by the atoms' potentials in each slab's middle, and followed to the interface along any field there. The spin–orbit shifts of Bi₂GeTe₄ are HSE06's own, on that build. They're how far the whole zone's edges move, against the mean potential, when the coupling is turned on.", "check_against_measurements": {"summary": "The barriers were compared with published measurements on 249 pairs, whatever face was measured and with a pair's two barriers related by its measured gap, and were 0.45 eV off for electrons and 0.53 for holes (root mean square), with the largest misses on wide gaps. Their differences between two substrates under one metal beat predicting none, though for electrons only narrowly without the gaps of over 5 eV, but those between two metals on one substrate didn't: they were 0.44 eV off against 0.38, though 70% of those measured at 0.2 eV or more had the right sign. The works were compared with those of 62 pairs, mostly from liquid drops on ceramics or glass and then raised by 28% (the median by which the solid metals' calculated surface energies exceed their liquids' measured surface tensions), and were 0.76 J/m² too high on average, most of all on nitrides, SiC and diamond, and their differences were worse than predicting none (1.04 against 0.54 J/m²). The dipole is unchecked. Where two metals' barriers were calculated to differ by 0.65 eV or more, the measured difference was typically a third of that, so a ranking of metals is the calculation's, and may not hold in real contacts. The 25 electron barriers that were calculated at 0.6 eV or less, with 1.5 eV or more for holes, were 0.5 eV too low on average. About a fifth of the library was added after this comparison: most of its magnets, ordered alloys and semimetals, every crystal of over 24 atoms, and those with Pr, Nd or a noble gas. Eleven electron barriers with those metals, seven of them Cr's, were then 0.77 eV off, or 0.43 without Cr on BN, which was 2.2 eV too low. Three more were stopped unfinished.", "properties": {"electron barrier": {"bar": "missed, with an error in a change of substrate of 0.63 eV, against a bar of 0.40 and 1.31 for predicting no change", "least_change_taken_as_resolved": "0.65 eV"}, "hole barrier": {"bar": "missed, with an error in a change of substrate of 0.80 eV, against a bar of 0.40 and 1.71 for predicting no change", "least_change_taken_as_resolved": "0.8 eV"}}, "failed": {"a barrier's change between two metals on one substrate": "an error of 0.44 eV, against a bar of 0.40 and 0.38 for predicting no change", "work of separation": "an error in a change of 1.04 J/m², against a bar of 0.45 and 0.54 for predicting no change"}}, "known_limit": "Against measurements of liquid metals on crystals with a gap, this method's works of separation did worse than predicting no change. They are those of ideal, clean faces, and can be many times the measured ones, above all on diamond, SiC and nitrides. Our DFT code often warns that a k-mesh, which is shifted off Γ, lacks the crystal's symmetry. For 107 bulk crystals with that warning, the HSE06 gaps were within 0.1 eV of VASP's. Its effect on the slabs is untested.", "warnings": ["Nothing tests how far the two crystals would react in time, or whether this interface could be grown. Other faces, endings or oxygen contents can give very different values."], "caution": "Some of these results are doubtful; see the notes after them.", "substrate": {"formula": "Bi2GeTe4", "space_group": "R-3m", "lattice_lengths_A": [4.333, 4.333, 42.277], "face": "(0001)", "cells_in_the_ending": 1, "outer_planes_before_relaxing": "Te, Bi at 1.7 Å", "on_the_relaxed_bare_face": "each element's outermost atom lies at a depth of 0.0 Å for Te, 1.7 Å for Bi and 5.5 Å for Ge", "hse06_gap_eV": 0.11, "r2scan_rvv10_gap_without_spin_orbit_coupling_eV": 0.88, "spin_orbit_coupling_included": true, "bare_ionisation_energy_eV": 5.12, "bare_electron_affinity_eV": 5.01}, "film": {"formula": "Ti3AlC", "space_group": "Pm-3m", "lattice_lengths_A": [4.163, 4.163, 4.163], "face": "(111)", "cells_in_the_ending": 1, "outer_planes_before_relaxing": "Ti₃Al, C at 1.2 Å, Ti₃Al at 2.4 Å", "on_the_relaxed_bare_face": "each element's outermost atom lies at a depth of 0.0 Å for Al, 0.1 Å for Ti and 1.3 Å for C", "note": "The lattice lengths are the unstrained crystal's, and the bare levels the strained film's.", "bare_work_function_eV": 4.42}, "fit": "4 cells of Ti₃AlC(111) on 7 of Bi₂GeTe₄(0001), with [1-10] along [41-50], in 113.8 Å² and 198 atoms; the film is strained by −2.6% and −2.6% in the plane and +2.4% along its normal", "values": {"electron_barrier_eV": null, "hole_barrier_eV": null, "work_of_separation_J_per_m2": 2.04, "shortest_distance_across_A": 2.7, "interface_dipole_eV": null}, "standard_errors": {"electron_barrier_eV": null, "hole_barrier_eV": null, "interface_dipole_eV": null}, "definitions": {"electron_barrier_eV": "The substrate's conduction edge less the Fermi level.", "hole_barrier_eV": "The Fermi level less the substrate's valence edge.", "work_of_separation_J_per_m2": "The energy to part the interface into two relaxed slabs, with the film still strained.", "shortest_distance_across_A": "The shortest distance between an atom of the substrate and one of the film.", "interface_dipole_eV": "How far joining raises the film's levels against the substrate's, from where a common vacuum level puts them.", "standard_errors": "Rough allowances for tied endings, a field in a slab, charge in r²SCAN's bands or a semimetal's gap on the k-mesh. They aren't statistical, and leave out the method's own error."}, "search": ["the learned potential PET-MAD, with D3's dispersion, relaxed 32 placings of 2 pairs of endings, and has a work of separation of 1.70 J/m² for this one", "Bi₂GeTe₄ ends, before relaxing and in one cell of its face, in Te, Bi at 1.7 Å", "Ti₃AlC ends, before relaxing and in one cell of its face, in Ti₃Al, C at 1.2 Å, Ti₃Al at 2.4 Å"], "other_endings": null, "bonding": "shortest distance across 2.70 Å (Ti–Te, the film's atom first); contacts within 1.17 times their covalent radii and 0.7 Å of both atoms' shortest: Ti–Te 15.8 per nm² at 2.70–2.93 Å, Al–Te 2.6 per nm² at 2.74–2.80 Å, Ti–Bi 5.3 per nm² at 3.03–3.38 Å", "structure": {"cell_A": [[-2.166, 11.256, 0.0], [-8.665, -7.504, 0.0], [0.0, 0.0, 51.84]], "symbols": "Te Bi Te Ge Te Bi Te Te Bi Te Ge Te Bi Te Te Bi Te Ge Te Bi Te Te Bi Te Ge Te Bi Te Te Bi Te Ge Te Bi Te Te Bi Te Ge Te Bi Te Te Bi Te Ge Te Bi Te Te Bi Te Ge Te Bi Te Te Bi Te Ge Te Bi Te Te Bi Te Ge Te Bi Te Te Bi Te Ge Te Bi Te Te Bi Te Ge Te Bi Te Te Bi Te Ge Te Bi Te Te Bi Te Ge Te Bi Te C Ti Ti Ti Al C Ti Ti Ti Al C Ti Ti Ti Al C Ti Ti Ti Al C Ti Ti Ti Al C Ti Ti Ti Al C Ti Ti Ti Al C Ti Ti Ti Al C Ti Ti Ti Al C Ti Ti Ti Al C Ti Ti Ti Al C Ti Ti Ti Al C Ti Ti Ti Al C Ti Ti Ti Al C Ti Ti Ti Al C Ti Ti Ti Al C Ti Ti Ti Al C Ti Ti Ti Al C Ti Ti Ti Al C Ti Ti Ti Al", "substrate_atoms": 98, "positions_from_the_learned_potential_A": [[-4.33, -2.5, 6.68], [-8.66, 0.0, 8.42], [-6.5, -1.25, 10.53], [-4.33, -2.5, 12.17], [-8.67, -0.0, 13.81], [-6.5, -1.25, 15.91], [-4.33, -2.5, 17.65], [-4.33, -0.0, 20.77], [-6.5, -1.25, 22.52], [-4.33, -2.5, 24.61], [-6.5, -3.75, 26.26], [-6.61, -1.19, 28.12], [-4.39, -2.52, 29.97], [-6.76, -3.8, 31.93], [-6.5, 1.25, 6.68], [-10.83, 3.75, 8.42], [-8.66, 2.5, 10.53], [-6.5, 1.25, 12.17], [-10.83, 3.75, 13.81], [-8.67, 2.5, 15.91], [-6.5, 1.25, 17.65], [-6.5, 3.75, 20.77], [-8.67, 2.5, 22.52], [-6.5, 1.25, 24.61], [-8.67, -0.0, 26.26], [-8.67, 2.46, 28.03], [-6.48, 1.3, 29.98], [-8.32, -0.15, 31.97], [-2.16, 1.25, 6.68], [-6.49, 3.75, 8.42], [-4.33, 2.5, 10.53], [-2.17, 1.25, 12.17], [-6.5, 3.75, 13.81], [-4.33, 2.5, 15.91], [-2.17, 1.25, 17.65], [-2.17, 3.75, 20.77], [-4.33, 2.5, 22.52], [-2.17, 1.25, 24.61], [-4.33, -0.0, 26.26], [-4.23, 2.56, 28.11], [-2.14, 1.2, 29.97], [-4.34, -0.01, 31.91], [-4.33, 5.0, 6.68], [-6.49, -3.75, 8.42], [-6.5, 6.26, 10.53], [-4.33, 5.0, 12.17], [-6.5, -3.75, 13.81], [-6.5, 6.25, 15.91], [-4.33, 5.0, 17.65], [-4.33, 7.5, 20.77], [-6.5, 6.25, 22.52], [-4.33, 5.0, 24.61], [-6.5, 3.75, 26.26], [-6.47, 6.27, 28.03], [-4.27, 5.16, 29.99], [-6.42, 4.01, 31.94], [-8.66, 5.0, 6.68], [-2.16, 3.75, 8.42], [-8.66, -5.0, 10.53], [-8.67, 5.0, 12.17], [-2.17, 3.75, 13.81], [-8.67, -5.0, 15.91], [-8.67, 5.0, 17.65], [-6.5, -3.75, 20.77], [-8.67, -5.0, 22.52], [-8.67, 5.0, 24.61], [0.0, 0.0, 26.26], [-8.71, -4.98, 28.04], [-8.67, 5.0, 29.92], [-10.65, 3.56, 31.93], [-8.66, -2.5, 6.68], [-4.33, 7.51, 8.42], [-2.16, 6.26, 10.53], [-8.67, -2.5, 12.17], [-4.33, 7.5, 13.81], [-2.17, 6.25, 15.91], [-8.67, -2.5, 17.65], [-8.67, -0.0, 20.77], [-2.17, 6.25, 22.52], [-8.67, -2.5, 24.61], [-2.17, 3.75, 26.26], [-2.17, 6.26, 27.81], [-8.83, -2.54, 30.0], [-2.5, 3.51, 31.97], [-2.16, 8.76, 6.68], [-4.33, 0.0, 8.42], [-2.16, -1.25, 10.53], [-2.17, 8.76, 12.17], [-4.33, -0.0, 13.81], [-2.17, -1.25, 15.91], [-2.17, 8.76, 17.65], [-0.0, -0.0, 20.77], [-2.17, -1.25, 22.52], [-2.17, 8.76, 24.61], [-4.33, 7.5, 26.26], [-2.18, -1.37, 28.11], [-2.06, 8.63, 30.0], [-4.37, 7.89, 31.97], [-5.42, -3.13, 45.16], [-3.23, 7.48, 44.11], [-1.62, -0.92, 44.12], [-3.82, -2.82, 44.12], [-4.33, -0.0, 43.92], [-4.34, 8.75, 42.85], [-3.25, -1.25, 41.6], [-4.87, 7.19, 41.6], [-5.96, -0.32, 41.6], [-5.42, -3.13, 41.59], [-4.34, -0.0, 40.37], [-5.42, 1.25, 39.16], [-4.88, -1.56, 39.16], [-2.71, 0.31, 39.16], [-4.34, 8.75, 39.16], [-5.41, -3.12, 37.94], [-3.2, 7.56, 36.73], [-1.62, -0.9, 36.68], [-3.73, -2.81, 36.77], [-4.33, -0.0, 36.64], [-4.31, 8.77, 35.46], [-3.26, -1.27, 34.22], [-3.76, 1.57, 34.21], [-5.97, -0.28, 34.22], [-5.34, -3.13, 34.42], [-6.5, 2.5, 45.16], [-2.15, 1.85, 44.11], [-2.7, 4.71, 44.12], [-4.9, 2.81, 44.12], [-5.42, 5.63, 43.92], [-3.25, 3.13, 42.85], [-4.33, 4.38, 41.6], [-3.79, 1.56, 41.6], [-7.04, 5.31, 41.6], [-6.5, 2.5, 41.59], [-5.42, 5.63, 40.37], [-6.5, 6.88, 39.16], [-5.96, 4.06, 39.16], [-3.79, 5.94, 39.16], [-3.25, 3.13, 39.16], [-6.51, 2.49, 37.94], [-2.21, 1.92, 36.76], [-2.78, 4.71, 36.73], [-4.91, 2.79, 36.68], [-5.42, 5.6, 36.73], [-3.28, 3.15, 35.45], [-4.33, 4.3, 34.12], [-4.88, 7.06, 34.47], [-7.01, 5.28, 34.31], [-6.53, 2.44, 34.41], [-1.08, 0.62, 45.16], [-7.57, 3.73, 44.11], [-5.95, -4.67, 44.12], [-8.15, -6.57, 44.12], [-8.66, -3.75, 43.92], [-8.67, 5.0, 42.85], [-7.58, -5.0, 41.6], [-9.21, 3.44, 41.6], [-1.63, 3.44, 41.6], [-1.09, 0.63, 41.59], [-8.67, -3.75, 40.37], [-1.09, 5.0, 39.16], [-0.54, 2.19, 39.16], [-7.04, -3.44, 39.16], [-8.67, 5.0, 39.16], [-1.09, 0.63, 37.94], [-7.63, 3.7, 36.71], [-5.9, -4.71, 36.71], [-8.14, -6.51, 36.71], [-8.64, -3.74, 36.73], [-8.67, 5.0, 35.5], [-7.56, -4.95, 34.32], [-8.06, -2.14, 34.12], [-1.51, 3.5, 34.47], [-1.12, 0.69, 34.41], [-2.17, 6.25, 45.16], [-6.48, -1.9, 44.11], [-7.03, 0.96, 44.12], [-9.23, -0.95, 44.12], [-9.75, 1.87, 43.92], [-7.59, -0.63, 42.85], [-8.66, 0.62, 41.6], [-8.12, -2.19, 41.6], [-2.71, 9.06, 41.6], [-2.17, 6.25, 41.59], [-9.75, 1.87, 40.37], [-2.17, 10.63, 39.16], [-1.63, 7.82, 39.16], [-8.13, 2.19, 39.16], [-7.59, -0.63, 39.16], [-2.17, 6.25, 37.95], [-6.47, -1.9, 36.67], [-7.06, 0.88, 36.76], [-9.19, -1.01, 36.73], [-9.77, 1.9, 36.73], [-7.59, -0.66, 35.46], [-8.77, 0.7, 34.47], [-9.24, 3.44, 34.31], [-2.77, 9.11, 34.13], [-2.16, 6.26, 34.42]], "relaxed_positions_A": [[-4.33, -2.5, 6.68], [-8.66, 0.0, 8.42], [-6.5, -1.25, 10.53], [-4.33, -2.5, 12.17], [-8.67, 0.0, 13.81], [-6.5, -1.25, 15.91], [-4.33, -2.5, 17.65], [-4.33, 0.0, 20.77], [-6.5, -1.25, 22.52], [-4.33, -2.5, 24.61], [-6.5, -3.75, 26.26], [-6.56, -1.26, 27.96], [-4.37, -2.47, 29.62], [-5.67, -4.28, 32.14], [-6.5, 1.25, 6.68], [-10.83, 3.75, 8.42], [-8.66, 2.5, 10.53], [-6.5, 1.25, 12.17], [-10.83, 3.75, 13.81], [-8.67, 2.5, 15.91], [-6.5, 1.25, 17.65], [-6.5, 3.75, 20.77], [-8.67, 2.5, 22.52], [-6.5, 1.25, 24.61], [-8.67, 0.0, 26.26], [-8.63, 2.49, 27.85], [-6.53, 1.29, 29.66], [-7.64, -0.69, 32.09], [-2.16, 1.25, 6.68], [-6.49, 3.75, 8.42], [-4.33, 2.5, 10.53], [-2.17, 1.25, 12.17], [-6.5, 3.75, 13.81], [-4.33, 2.5, 15.91], [-2.17, 1.25, 17.65], [-2.17, 3.75, 20.77], [-4.33, 2.5, 22.52], [-2.17, 1.25, 24.61], [-4.33, 0.0, 26.26], [-4.34, 2.55, 27.95], [-2.16, 1.31, 29.68], [-4.39, -0.02, 32.02], [-4.33, 5.0, 6.68], [-6.49, -3.75, 8.42], [-6.5, 6.26, 10.53], [-4.33, 5.0, 12.17], [-6.5, -3.75, 13.81], [-6.5, 6.25, 15.91], [-4.33, 5.0, 17.65], [-4.33, 7.5, 20.77], [-6.5, 6.25, 22.52], [-4.33, 5.0, 24.61], [-6.5, 3.75, 26.26], [-6.44, 6.29, 27.93], [-2.68, 6.11, 30.71], [-7.11, 3.5, 32.11], [-8.66, 5.0, 6.68], [-2.16, 3.75, 8.42], [-8.66, -5.0, 10.53], [-8.67, 5.0, 12.17], [-2.17, 3.75, 13.81], [-8.67, -5.0, 15.91], [-8.67, 5.0, 17.65], [-6.5, -3.75, 20.77], [-8.67, -5.0, 22.52], [-8.67, 5.0, 24.61], [0.0, 0.0, 26.26], [-8.7, -5.04, 27.84], [-8.62, 5.04, 29.86], [-10.79, 4.52, 32.04], [-8.66, -2.5, 6.68], [-4.33, 7.51, 8.42], [-2.16, 6.26, 10.53], [-8.67, -2.5, 12.17], [-4.33, 7.5, 13.81], [-2.17, 6.25, 15.91], [-8.67, -2.5, 17.65], [-8.67, 0.0, 20.77], [-2.17, 6.25, 22.52], [-8.67, -2.5, 24.61], [-2.17, 3.75, 26.26], [-2.13, 6.26, 27.78], [-9.07, -3.39, 31.56], [-3.4, 3.16, 32.07], [-2.16, 8.76, 6.68], [-4.33, 0.0, 8.42], [-2.16, -1.25, 10.53], [-2.17, 8.76, 12.17], [-4.33, 0.0, 13.81], [-2.17, -1.25, 15.91], [-2.17, 8.76, 17.65], [0.0, 0.0, 20.77], [-2.17, -1.25, 22.52], [-2.17, 8.76, 24.61], [-4.33, 7.5, 26.26], [-2.13, -1.26, 27.98], [-1.28, 8.79, 31.56], [-4.42, 8.64, 32.08], [-5.5, -3.15, 45.19], [-3.32, 7.46, 44.14], [-1.7, -0.94, 44.14], [-3.9, -2.84, 44.14], [-4.42, -0.02, 43.95], [-4.42, 8.73, 42.88], [-3.34, -1.27, 41.62], [-4.96, 7.17, 41.62], [-6.05, -0.33, 41.62], [-5.5, -3.15, 41.61], [-4.42, -0.02, 40.4], [-5.51, 1.23, 39.18], [-4.96, -1.58, 39.18], [-2.8, 0.29, 39.18], [-4.42, 8.73, 39.18], [-5.51, -3.17, 37.96], [-3.34, 7.5, 36.75], [-1.73, -0.99, 36.78], [-3.84, -2.83, 36.79], [-4.42, -0.02, 36.68], [-4.41, 8.72, 35.47], [-3.34, -1.25, 34.25], [-3.89, 1.52, 34.25], [-6.02, -0.34, 34.26], [-5.49, -3.04, 34.57], [-6.59, 2.48, 45.19], [-2.24, 1.84, 44.14], [-2.79, 4.69, 44.14], [-4.99, 2.79, 44.14], [-5.5, 5.61, 43.95], [-3.34, 3.11, 42.88], [-4.42, 4.36, 41.62], [-3.88, 1.54, 41.62], [-7.13, 5.29, 41.62], [-6.59, 2.48, 41.61], [-5.51, 5.61, 40.4], [-6.59, 6.86, 39.18], [-6.05, 4.04, 39.18], [-3.88, 5.92, 39.18], [-3.34, 3.11, 39.18], [-6.6, 2.5, 37.96], [-2.28, 1.88, 36.78], [-2.8, 4.65, 36.76], [-4.93, 2.8, 36.79], [-5.51, 5.61, 36.68], [-3.34, 3.12, 35.48], [-4.47, 4.36, 34.25], [-4.99, 7.15, 34.25], [-7.08, 5.31, 34.25], [-6.54, 2.37, 34.55], [-1.17, 0.6, 45.19], [-7.65, 3.71, 44.14], [-6.04, -4.69, 44.14], [-8.24, -6.59, 44.14], [-8.75, -3.77, 43.95], [-8.76, 4.98, 42.88], [-7.67, -5.02, 41.62], [-9.29, 3.42, 41.62], [-1.71, 3.42, 41.62], [-1.17, 0.61, 41.61], [-8.76, -3.77, 40.4], [-1.17, 4.98, 39.18], [-0.63, 2.17, 39.18], [-7.13, -3.46, 39.18], [-8.76, 4.98, 39.18], [-1.16, 0.61, 37.95], [-7.69, 3.75, 36.72], [-6.07, -4.73, 36.72], [-8.2, -6.59, 36.7], [-8.75, -3.79, 36.67], [-8.77, 4.98, 35.38], [-7.67, -5.02, 34.09], [-8.22, -2.25, 34.3], [-1.69, 3.43, 34.23], [-1.25, 0.6, 34.52], [-2.25, 6.23, 45.19], [-6.57, -1.92, 44.14], [-7.12, 0.94, 44.14], [-9.32, -0.96, 44.14], [-9.83, 1.86, 43.95], [-7.67, -0.65, 42.88], [-8.75, 0.6, 41.62], [-8.21, -2.21, 41.62], [-2.8, 9.05, 41.62], [-2.26, 6.23, 41.61], [-9.84, 1.86, 40.4], [-2.26, 10.61, 39.18], [-1.72, 7.8, 39.18], [-8.21, 2.17, 39.18], [-7.67, -0.65, 39.18], [-2.26, 6.23, 37.96], [-6.62, -1.86, 36.81], [-7.14, 0.88, 36.8], [-9.28, -0.96, 36.77], [-9.83, 1.87, 36.67], [-7.67, -0.65, 35.5], [-8.78, 0.6, 34.27], [-9.24, 3.39, 34.12], [-2.76, 9.07, 34.24], [-2.26, 6.23, 34.38]], "largest_force_eV_per_A": 0.03}, "notes_on_the_results": {"warnings": ["Spin–orbit coupling may close or invert Bi₂GeTe₄'s gap, so its edges may be out by a few tenths of an eV.", "The joined cell has rearranged, moving an atom of Bi in Bi₂GeTe₄ by 2.1 Å, and another search could end elsewhere.", "The comparison with measurements had no search of the whole zone, and took every spin–orbit shift from r²SCAN, so it doesn't test how the edges of Bi₂GeTe₄ are found here."], "why_null": "Values of electron_barrier_eV, hole_barrier_eV, interface_dipole_eV and other_endings that aren't known to be sound are left out."}, "run_times": ["structure search with the learned potential PET-MAD and D3 (198 atoms): 305 s on 16 vCPUs (Intel Xeon).", "r²SCAN+rVV10 potentials and edges of a bulk crystal in our DFT code (7 atoms): 7 s on 16 vCPUs (AMD EPYC).", "HSE06 band edges of a bulk crystal in our DFT code (7 atoms): 14 s on 16 vCPUs (AMD EPYC).", "r²SCAN+rVV10 relaxation of a slab in our DFT code, 5 runs (98 to 198 atoms): 45 to 2,348 s each on 16 vCPUs (AMD EPYC, Intel Xeon).", "r²SCAN+rVV10 single point of a slab in our DFT code, 2 runs (198 atoms): 460 to 651 s each on 60 vCPUs (Intel Xeon).", "r²SCAN+rVV10 single point of a slab in our DFT code, 3 runs (98 to 100 atoms): 228 to 276 s each on 16 vCPUs (AMD EPYC, Intel Xeon).", "HSE06 band edges of Bi₂GeTe₄, at listed points and over the zone, in our DFT code (7 atoms): 21 s on 16 vCPUs (Intel Xeon).", "HSE06 band edges of Bi₂GeTe₄ over the zone, without and with spin–orbit coupling, each started from r²SCAN, in our DFT code (7 atoms): 93 s on 16 vCPUs (Intel Xeon)."]}